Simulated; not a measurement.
{"formula": "Fr5AgPoO2", "space_group": "P4/mmm", "property": "effective masses", "method": {"name": "r²SCAN+rVV10 without spin–orbit coupling or phonons, as the bare bands' conductivity masses, averaged over each edge's carriers at 300 K", "program": "The DFT code and BoltzTraP2 26.3.1"}, "notes": ["A carrier's mass is the harmonic mean over directions.", "The distance to the next band is the least at one k-point, among the states within 0.1 eV of the edge.", "Spin–orbit coupling on its heavy atoms can change the masses markedly.", "The remaining notes are on the crystal's structure and ground state.", "Nearly all the compounds of Fr and Po from which the hull is built are copies of like elements' compounds, so a missing competing phase is likelier than usual.", "r²SCAN+rVV10 puts Cu's and Ag's filled d levels too high, so such a compound's gap is typically 0.6 to 1.1 eV too narrow, and can close."], "caution": "Some of these results are doubtful; see the notes after them.", "values": {"electron_mass_mₑ": 0.38, "electron_masses_by_direction_mₑ": {"in the ab plane": 0.43, "along c": 0.31}, "electron_density_of_states_mass_mₑ": 0.37, "effective_density_of_conduction_states_at_300_K_per_cm3": 5.6e+18, "conduction_bottom_at": "Γ", "distance_to_the_next_conduction_band_eV": 1.33, "hole_mass_mₑ": 1.8, "hole_masses_by_direction_mₑ": {"in the ab plane": 1.2, "along c": 47}, "hole_density_of_states_mass_mₑ": 7.3, "effective_density_of_valence_states_at_300_K_per_cm3": 5e+20, "valence_top_at": "Z", "distance_to_the_next_valence_band_eV": 0.0}, "structure": {"cell": {"a": 6.071, "c": 9.973}, "sites": [["Fr", "1a", 0, 0, 0], ["Fr", "4i", 0, 0.5, 0.2727], ["Ag", "1b", 0, 0, 0.5], ["Po", "1c", 0.5, 0.5, 0], ["O", "2g", 0, 0, 0.2985]], "relaxed_in": "r²SCAN+rVV10", "starting_structure": "a guess, made by putting other elements into another crystal's structure, with its cell estimated from like compounds, by learned potentials and a fit to DFT's volumes"}, "ground_state": {"method": "r²SCAN+rVV10", "program": "dft", "energy_above_hull_meV_per_atom": 12, "magnetic_order": "none"}, "notes_on_the_results": {"notes": ["Two bands meet at the valence top, to within 5 meV.", "The gap of these bands, 0.76 eV, is well under HSE06's with spin–orbit coupling, 1.34, so their edges may be other states than the real ones, or have other shapes."], "on_the_method": {"known_error": "These bands' gap is far from HSE06's, which our tests don't cover, and a light band's mass can then be off by a factor of two or more."}}, "run_times": {"this_property": ["r²SCAN+rVV10 single point with band energies, 2 runs (9 atoms, 64 k-points): 37 s (bands at 1 k-point) and 52 s (bands at 24 k-points) on 4 vCPUs (Intel Xeon).", "r²SCAN+rVV10 single point with band energies, 5 runs (9 atoms, 64 k-points): from 30 s to 95 s (both of those: bands at 320 k-points) on 16 vCPUs, summing to 4.3 min.", "BoltzTraP2, band interpolation and Boltzmann transport (9 atoms, 3 bands, 513 irreducible k-points): 7 s on 4 vCPUs (AMD EPYC).", "Together these used 75 vCPU-minutes."]}}